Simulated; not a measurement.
{"material": "Fm-3m Al(100) on I-42m Cu₂CdSnTe₄(001)", "family": "metals on semiconductors and insulators", "design": {"substrate": "Cu2CdSnTe4", "film": "Al", "fit": 1}, "method": "One abrupt interface between two stoichiometric slabs in vacuum, at 0 K, with the film strained to the substrate. Indices are on the axes of each space group's standard setting. Each crystal was relaxed beforehand in r²SCAN+rVV10 in VASP. The learned potential PET-MAD ranked its faces and endings, and with D3 chose the arrangement, and but for magnetic metals and some other magnets set the film's thinning and inner displacements and each slab's far face, which DFT holds as they are. r²SCAN+rVV10 in our DFT code (PAW, 480 eV, dipole correction) relaxed up to 6 Å on each side of the interface, and the same atoms of each slab alone, for up to three pairs of endings. The values are those of the pair with the highest work of separation less the cost of its two cuts, which is the potential's less what the bare slabs gain in DFT. Band edges are those of the unstrained bulk crystals in HSE06, plus any spin–orbit shift from r²SCAN in VASP, lined up by the atoms' potentials in each slab's middle, and followed to the interface along any field there.", "check_against_measurements": {"summary": "The barriers were compared with published measurements on 249 pairs, whatever face was measured and with a pair's two barriers related by its measured gap, and were 0.45 eV off for electrons and 0.53 for holes (root mean square), with the largest misses on wide gaps. Their differences between two substrates under one metal beat predicting none, though for electrons only narrowly without the gaps of over 5 eV, but those between two metals on one substrate didn't: they were 0.44 eV off against 0.38, though 70% of those measured at 0.2 eV or more had the right sign. The works were compared with those of 62 pairs, mostly from liquid drops on ceramics or glass and then raised by 28% (the median by which the solid metals' calculated surface energies exceed their liquids' measured surface tensions), and were 0.76 J/m² too high on average, most of all on nitrides, SiC and diamond, and their differences were worse than predicting none (1.04 against 0.54 J/m²). The dipole is unchecked. Where two metals' barriers were calculated to differ by 0.65 eV or more, the measured difference was typically a third of that, so a ranking of metals is the calculation's, and may not hold in real contacts. The 25 electron barriers that were calculated at 0.6 eV or less, with 1.5 eV or more for holes, were 0.5 eV too low on average. About a fifth of the library was added after this comparison: most of its magnets, ordered alloys and semimetals, every crystal of over 24 atoms, and those with Pr, Nd or a noble gas. Eleven electron barriers with those metals, seven of them Cr's, were then 0.77 eV off, or 0.43 without Cr on BN, which was 2.2 eV too low. Three more were stopped unfinished.", "properties": {"electron barrier": {"bar": "missed, with an error in a change of substrate of 0.63 eV, against a bar of 0.40 and 1.31 for predicting no change", "least_change_taken_as_resolved": "0.65 eV"}, "hole barrier": {"bar": "missed, with an error in a change of substrate of 0.80 eV, against a bar of 0.40 and 1.71 for predicting no change", "least_change_taken_as_resolved": "0.8 eV"}}, "failed": {"a barrier's change between two metals on one substrate": "an error of 0.44 eV, against a bar of 0.40 and 0.38 for predicting no change", "work of separation": "an error in a change of 1.04 J/m², against a bar of 0.45 and 0.54 for predicting no change"}}, "warnings": ["Spin–orbit coupling may close or invert Cu₂CdSnTe₄'s gap, which these edges don't allow for, so they may be out by a few tenths of an eV.", "Nothing tests how far the two crystals would react in time, or whether this interface could be grown. Other faces, endings or oxygen contents can give very different values."], "caution": "Some of these results are doubtful; see the notes after them.", "substrate": {"formula": "Cu2CdSnTe4", "space_group": "I-42m", "lattice_lengths_A": [6.214, 6.214, 12.35], "face": "(001)", "cells_in_the_ending": 1, "outer_planes_before_relaxing": "Cu, Te₂ at 1.3 Å (the cut goes through a plane of Cu₂, and leaves it partly filled, with Cu)", "on_the_relaxed_bare_face": "each element's outermost atom lies at a depth of 0.0 Å for Te, 0.0 Å for Cu, 1.7 Å for Cd and 1.8 Å for Sn", "hse06_gap_eV": 0.51, "r2scan_rvv10_gap_without_spin_orbit_coupling_eV": 0.17, "spin_orbit_coupling_included": true, "bare_ionisation_energy_eV": 4.87, "bare_electron_affinity_eV": 4.36}, "film": {"formula": "Al", "space_group": "Fm-3m", "lattice_lengths_A": [3.978, 3.978, 3.978], "face": "(100)", "cells_in_the_ending": 1, "outer_planes_before_relaxing": "Al, Al at 2.0 Å", "note": "The lattice lengths are the unstrained crystal's, and the bare levels the strained film's.", "bare_work_function_eV": 4.27}, "fit": "5 cells of Al(100) on 1 of Cu₂CdSnTe₄(001), with [031] along [100], in 38.6 Å² and 62 atoms; the film is strained by −1.2% and −1.2% in the plane and +1.5% along its normal", "values": {"electron_barrier_eV": 0.07, "hole_barrier_eV": 0.44, "work_of_separation_J_per_m2": 0.9, "shortest_distance_across_A": 2.52, "interface_dipole_eV": -0.16}, "standard_errors": {"electron_barrier_eV": 0.2, "hole_barrier_eV": 0.2, "interface_dipole_eV": 0.2}, "definitions": {"electron_barrier_eV": "The substrate's conduction edge less the Fermi level.", "hole_barrier_eV": "The Fermi level less the substrate's valence edge.", "work_of_separation_J_per_m2": "The energy to part the interface into two relaxed slabs, with the film still strained.", "shortest_distance_across_A": "The shortest distance between an atom of the substrate and one of the film.", "interface_dipole_eV": "How far joining raises the film's levels against the substrate's, from where a common vacuum level puts them.", "standard_errors": "Rough allowances for tied endings, a field in a slab, charge in r²SCAN's bands or a semimetal's gap on the k-mesh. They aren't statistical, and leave out the method's own error."}, "search": ["the learned potential PET-MAD, with D3's dispersion, relaxed 32 placings, and has a work of separation of 0.95 J/m² for this one", "Cu₂CdSnTe₄ ends, before relaxing and in one cell of its face, in Cu, Te₂ at 1.3 Å (the cut goes through a plane of Cu₂, and leaves it partly filled, with Cu)"], "other_endings": [], "bonding": "shortest distance across 2.52 Å (Al–Cu, the film's atom first); contacts within 1.17 times their covalent radii and 0.7 Å of both atoms' shortest: Al–Cu 10.4 per nm² at 2.52–2.54 Å", "structure": {"cell_A": [[6.214, 0.0, 0.0], [0.0, 6.214, 0.0], [0.0, 0.0, 50.4]], "symbols": "Cu Te Te Cd Sn Te Te Cu Cu Te Te Cd Sn Te Te Cu Cu Te Te Cd Sn Te Te Cu Cu Te Te Cd Sn Te Te Cu Al Al Al Al Al Al Al Al Al Al Al Al Al Al Al Al Al Al Al Al Al Al Al Al Al Al Al Al Al Al", "substrate_atoms": 32, "positions_from_the_learned_potential_A": [[3.11, 0.03, 7.66], [4.88, 1.68, 7.65], [1.37, 4.56, 7.65], [3.1, 3.1, 9.36], [6.21, 6.21, 9.43], [1.55, 1.54, 11.17], [4.66, 4.67, 11.16], [0.0, 3.11, 12.49], [3.11, 0.0, 12.49], [1.57, 4.65, 13.83], [4.65, 1.57, 13.83], [0.0, 0.0, 15.58], [3.11, 3.11, 15.58], [4.65, 4.65, 17.33], [1.57, 1.57, 17.33], [3.11, 0.0, 18.67], [0.0, 3.11, 18.67], [4.67, 1.54, 20.0], [1.54, 4.67, 20.0], [3.11, 3.11, 21.75], [0.0, 0.0, 21.75], [1.54, 1.54, 23.51], [4.67, 4.67, 23.51], [0.0, 3.11, 24.84], [3.11, 0.0, 24.84], [1.56, 4.66, 26.19], [4.66, 1.55, 26.18], [0.0, 6.21, 27.95], [3.1, 3.09, 27.92], [4.58, 4.68, 29.72], [1.62, 1.54, 29.74], [0.01, 3.14, 31.04], [2.51, 4.4, 42.75], [3.13, 0.05, 40.7], [2.51, 4.4, 38.67], [3.13, 0.05, 36.64], [2.49, 4.42, 34.63], [3.12, 0.04, 32.52], [3.75, 1.91, 42.75], [4.37, 3.77, 40.7], [3.75, 1.91, 38.67], [4.37, 3.78, 36.64], [3.77, 1.89, 34.63], [4.34, 3.74, 32.6], [0.02, 3.15, 42.75], [0.64, 5.02, 40.7], [0.02, 3.15, 38.67], [0.65, 5.03, 36.64], [0.02, 3.15, 34.62], [0.69, 5.05, 32.57], [1.27, 0.67, 42.75], [1.89, 2.53, 40.7], [1.27, 0.67, 38.67], [1.88, 2.53, 36.64], [1.26, 0.7, 34.59], [1.91, 2.56, 32.6], [4.99, 5.64, 42.75], [5.61, 1.29, 40.7], [5.0, 5.64, 38.67], [5.61, 1.28, 36.64], [4.99, 5.61, 34.59], [5.56, 1.24, 32.58]], "relaxed_positions_A": [[3.11, 0.03, 7.66], [4.88, 1.68, 7.65], [1.37, 4.56, 7.65], [3.1, 3.1, 9.36], [6.21, 6.21, 9.43], [1.55, 1.54, 11.17], [4.66, 4.67, 11.16], [0.0, 3.11, 12.49], [3.11, 0.0, 12.49], [1.57, 4.65, 13.83], [4.65, 1.57, 13.83], [0.0, 0.0, 15.58], [3.11, 3.11, 15.58], [4.65, 4.65, 17.33], [1.57, 1.57, 17.33], [3.11, 0.0, 18.67], [0.0, 3.11, 18.67], [4.67, 1.54, 20.0], [1.54, 4.67, 20.0], [3.11, 3.11, 21.75], [0.0, 0.0, 21.75], [1.54, 1.54, 23.51], [4.67, 4.67, 23.51], [0.0, 3.11, 24.84], [3.11, 0.0, 24.84], [1.56, 4.66, 26.16], [4.66, 1.55, 26.16], [0.01, 6.22, 27.93], [3.11, 3.11, 27.91], [4.61, 4.69, 29.7], [1.61, 1.55, 29.71], [0.02, 3.14, 31.05], [2.5, 4.39, 42.76], [3.12, 0.04, 40.71], [2.5, 4.39, 38.68], [3.12, 0.04, 36.66], [2.49, 4.4, 34.66], [3.12, 0.04, 32.61], [3.74, 1.9, 42.76], [4.36, 3.77, 40.71], [3.74, 1.9, 38.68], [4.37, 3.77, 36.67], [3.76, 1.89, 34.66], [4.35, 3.75, 32.62], [0.01, 3.15, 42.76], [0.64, 5.01, 40.71], [0.02, 3.15, 38.68], [0.65, 5.02, 36.66], [0.02, 3.15, 34.68], [0.67, 5.03, 32.61], [1.26, 0.66, 42.76], [1.88, 2.52, 40.71], [1.26, 0.66, 38.68], [1.88, 2.52, 36.67], [1.26, 0.69, 34.62], [1.89, 2.55, 32.62], [4.99, 5.63, 42.76], [5.61, 1.28, 40.71], [4.99, 5.63, 38.68], [5.6, 1.28, 36.66], [4.99, 5.6, 34.62], [5.57, 1.26, 32.62]], "largest_force_eV_per_A": 0.009}, "notes_on_the_results": {"known_limit": "Against measurements of liquid metals on crystals with a gap, this method's works of separation did worse than predicting no change. They are those of ideal, clean faces, and can be many times the measured ones, above all on diamond, SiC and nitrides. Our DFT code often warns that a k-mesh, which is shifted off Γ, lacks the crystal's symmetry. For 107 bulk crystals with that warning, the HSE06 gaps were within 0.1 eV of VASP's. Its effect on the slabs is untested. ", "warnings": ["Cu₂CdSnTe₄'s bare levels, and so the dipole, are those of its partly filled plane, and may be far from a real surface's. So may the line-up, where the crystals hardly bond.", "The Fermi level has reached r²SCAN's own conduction band, whose carriers hold it back, so the barriers are less sure. The edges are read just behind the relaxed atoms.", "Alone, the slab of Cu₂CdSnTe₄ has rearranged, moving an atom of Cu by 1.3 Å. Its bare levels are that slab's, and the work is measured against it."]}, "run_times": ["structure search with the learned potential PET-MAD and D3 (62 atoms): 128 s on 16 vCPUs (Intel Xeon).", "r²SCAN+rVV10 potentials and edges of a bulk crystal in our DFT code (8 atoms): 8 s on 16 vCPUs (AMD EPYC).", "HSE06 band edges of a bulk crystal in our DFT code (8 atoms): 22 s on 16 vCPUs (Intel Xeon).", "r²SCAN+rVV10 relaxation of a slab in our DFT code, 3 runs (30 to 62 atoms): 89 to 182 s each on 16 vCPUs (AMD EPYC, Intel Xeon).", "r²SCAN+rVV10 single point of a slab in our DFT code, 3 runs (30 to 62 atoms): 21 to 123 s each on 16 vCPUs (AMD EPYC, Intel Xeon)."]}